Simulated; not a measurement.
{"material": "I4/mcm Ta₂B(101) on Pnma K₂SO₄(001)", "family": "metals on semiconductors and insulators", "design": {"substrate": "K2SO4", "film": "Ta2B", "fit": 1}, "method": "One abrupt interface between two stoichiometric slabs in vacuum, at 0 K, with the film strained to the substrate. Indices are on the axes of each space group's standard setting. Each crystal was relaxed beforehand in r²SCAN+rVV10 in VASP. The learned potential PET-MAD ranked its faces and endings, and with D3 chose the arrangement, and but for magnetic metals and some other magnets set the film's thinning and inner displacements and each slab's far face, which DFT holds as they are. r²SCAN+rVV10 in our DFT code (PAW, 480 eV, dipole correction) relaxed up to 6 Å on each side of the interface, and the same atoms of each slab alone, for up to three pairs of endings. The values are those of the pair with the highest work of separation less the cost of its two cuts, which is the potential's less what the bare slabs gain in DFT. Band edges are those of the unstrained bulk crystals in HSE06, plus any spin–orbit shift from r²SCAN in VASP, lined up by the atoms' potentials in each slab's middle, and followed to the interface along any field there.", "check_against_measurements": {"summary": "The barriers were compared with published measurements on 249 pairs, whatever face was measured and with a pair's two barriers related by its measured gap, and were 0.45 eV off for electrons and 0.53 for holes (root mean square), with the largest misses on wide gaps. Their differences between two substrates under one metal beat predicting none, though for electrons only narrowly without the gaps of over 5 eV, but those between two metals on one substrate didn't: they were 0.44 eV off against 0.38, though 70% of those measured at 0.2 eV or more had the right sign. The works were compared with those of 62 pairs, mostly from liquid drops on ceramics or glass and then raised by 28% (the median by which the solid metals' calculated surface energies exceed their liquids' measured surface tensions), and were 0.76 J/m² too high on average, most of all on nitrides, SiC and diamond, and their differences were worse than predicting none (1.04 against 0.54 J/m²). The dipole is unchecked. Where two metals' barriers were calculated to differ by 0.65 eV or more, the measured difference was typically a third of that, so a ranking of metals is the calculation's, and may not hold in real contacts. The 25 electron barriers that were calculated at 0.6 eV or less, with 1.5 eV or more for holes, were 0.5 eV too low on average. About a fifth of the library was added after this comparison: most of its magnets, ordered alloys and semimetals, every crystal of over 24 atoms, and those with Pr, Nd or a noble gas. Eleven electron barriers with those metals, seven of them Cr's, were then 0.77 eV off, or 0.43 without Cr on BN, which was 2.2 eV too low. Three more were stopped unfinished.", "properties": {"electron barrier": {"bar": "missed, with an error in a change of substrate of 0.63 eV, against a bar of 0.40 and 1.31 for predicting no change", "least_change_taken_as_resolved": "0.65 eV"}, "hole barrier": {"bar": "missed, with an error in a change of substrate of 0.80 eV, against a bar of 0.40 and 1.71 for predicting no change", "least_change_taken_as_resolved": "0.8 eV"}}, "failed": {"a barrier's change between two metals on one substrate": "an error of 0.44 eV, against a bar of 0.40 and 0.38 for predicting no change", "work of separation": "an error in a change of 1.04 J/m², against a bar of 0.45 and 0.54 for predicting no change"}}, "known_limit": "Against measurements of liquid metals on crystals with a gap, this method's works of separation did worse than predicting no change. They are those of ideal, clean faces, and can be many times the measured ones, above all on diamond, SiC and nitrides.", "warnings": ["Only those faces of K₂SO₄ that have small cells were tried, so it may have one of lower energy.", "Nothing tests how far the two crystals would react in time, or whether this interface could be grown. Other faces, endings or oxygen contents can give very different values."], "substrate": {"formula": "K2SO4", "space_group": "Pnma", "lattice_lengths_A": [7.375, 5.676, 9.922], "face": "(001)", "cells_in_the_ending": 1, "outer_planes_before_relaxing": "K, O₂ at 0.5 Å, KSO₂ at 1.2 Å, KSO₂ at 2.8 Å", "on_the_relaxed_bare_face": "each element's outermost atom lies at a depth of 0.0 Å for K, 0.4 Å for O and 1.1 Å for S", "hse06_gap_eV": 7.58, "r2scan_rvv10_gap_without_spin_orbit_coupling_eV": 6.41, "spin_orbit_coupling_included": false, "bare_ionisation_energy_eV": 6.33, "bare_electron_affinity_eV": -1.25}, "film": {"formula": "Ta2B", "space_group": "I4/mcm", "lattice_lengths_A": [5.768, 5.768, 4.861], "face": "(101)", "cells_in_the_ending": 1, "outer_planes_before_relaxing": "Ta, B at 0.3 Å, Ta at 0.6 Å, Ta at 1.9 Å", "on_the_relaxed_bare_face": "each element's outermost atom lies at a depth of 0.0 Å for Ta and 0.5 Å for B", "note": "The lattice lengths are the unstrained crystal's, and the bare levels the strained film's.", "bare_work_function_eV": 3.66}, "fit": "2 cells of Ta₂B(101) on 1 of K₂SO₄(001), with [010] along [010], in 41.9 Å² and 98 atoms; the film is strained by −1.6% and −2.2% in the plane and +1.1% along its normal", "values": {"electron_barrier_eV": 1.87, "hole_barrier_eV": 5.71, "work_of_separation_J_per_m2": 0.74, "shortest_distance_across_A": 2.36, "interface_dipole_eV": 3.04}, "standard_errors": {}, "definitions": {"electron_barrier_eV": "The substrate's conduction edge less the Fermi level.", "hole_barrier_eV": "The Fermi level less the substrate's valence edge.", "work_of_separation_J_per_m2": "The energy to part the interface into two relaxed slabs, with the film still strained.", "shortest_distance_across_A": "The shortest distance between an atom of the substrate and one of the film.", "interface_dipole_eV": "How far joining raises the film's levels against the substrate's, from where a common vacuum level puts them."}, "search": ["the learned potential PET-MAD, with D3's dispersion, relaxed 32 placings, and has a work of separation of 1.02 J/m² for this one", "K₂SO₄ ends, before relaxing and in one cell of its face, in K, O₂ at 0.5 Å, KSO₂ at 1.2 Å, KSO₂ at 2.8 Å", "Ta₂B ends, before relaxing and in one cell of its face, in Ta, B at 0.3 Å, Ta at 0.6 Å, Ta at 1.9 Å"], "other_endings": [], "bonding": "shortest distance across 2.36 Å (Ta–O, the film's atom first); contacts within 1.17 times their covalent radii and 0.7 Å of both atoms' shortest: Ta–O 4.8 per nm² at 2.36–2.42 Å, B–K 2.4 per nm² at 2.95 Å, Ta–K 7.2 per nm² at 3.37–3.50 Å", "structure": {"cell_A": [[5.676, 0.0, 0.0], [0.0, 7.375, 0.0], [0.0, 0.0, 46.08]], "symbols": "K O O K O S O O S O K O O K K O O K O S O O S O K O O K K O O K O S O O S O K O O K K O O K O S O O S O K O O K Ta B Ta Ta B Ta Ta B Ta Ta B Ta Ta B Ta Ta B Ta Ta B Ta Ta B Ta Ta B Ta Ta B Ta Ta B Ta Ta B Ta Ta B Ta Ta B Ta", "substrate_atoms": 56, "positions_from_the_learned_potential_A": [[1.42, 7.1, 6.76], [5.47, 5.11, 7.19], [3.04, 5.12, 7.19], [4.25, 2.58, 7.83], [4.25, 7.16, 7.7], [4.25, 5.68, 7.82], [1.42, 2.08, 7.99], [4.25, 5.28, 9.26], [1.42, 1.68, 9.42], [1.42, 0.21, 9.56], [1.42, 4.9, 9.54], [0.21, 2.25, 10.08], [2.62, 2.25, 10.08], [4.26, 0.11, 10.66], [4.26, 3.79, 11.63], [0.21, 5.93, 12.16], [2.63, 5.93, 12.16], [1.42, 1.25, 12.74], [1.42, 3.93, 12.8], [1.42, 5.41, 12.84], [4.26, 1.48, 13.03], [1.42, 5.9, 14.24], [4.26, 1.97, 14.43], [4.26, 3.44, 14.47], [4.26, 6.12, 14.53], [5.47, 1.45, 15.11], [3.05, 1.45, 15.11], [1.42, 3.6, 15.64], [1.42, 7.29, 16.59], [5.47, 5.14, 17.12], [3.05, 5.14, 17.12], [4.26, 2.44, 17.7], [4.26, 7.13, 17.76], [4.26, 5.66, 17.8], [1.42, 2.21, 17.99], [4.26, 5.17, 19.2], [1.42, 1.72, 19.39], [1.42, 0.25, 19.43], [1.42, 4.94, 19.49], [0.21, 2.24, 20.07], [2.63, 2.24, 20.07], [4.26, 0.11, 20.43], [4.26, 3.84, 21.5], [0.2, 6.09, 22.1], [2.64, 6.08, 22.07], [1.41, 1.3, 22.54], [1.41, 4.05, 22.6], [1.42, 5.54, 22.73], [4.2, 1.86, 23.55], [1.44, 5.94, 24.16], [4.28, 2.02, 25.02], [4.2, 3.48, 25.38], [4.28, 6.29, 24.6], [5.6, 1.41, 25.46], [3.18, 1.28, 25.69], [1.37, 3.55, 25.19], [3.42, 7.05, 39.32], [1.62, 1.24, 38.85], [0.59, 6.35, 38.83], [5.31, 1.16, 37.52], [1.6, 2.51, 37.35], [2.6, 0.41, 36.87], [0.6, 6.44, 35.67], [1.59, 4.31, 35.21], [0.66, 2.02, 35.05], [2.52, 0.56, 33.77], [1.58, 5.72, 33.46], [5.36, 7.21, 33.15], [0.66, 2.06, 31.87], [1.58, 7.15, 31.7], [0.59, 5.02, 31.25], [5.43, 7.37, 30.05], [1.59, 1.58, 29.53], [2.48, 6.63, 29.41], [0.65, 5.15, 28.15], [1.61, 2.85, 28.12], [0.51, 0.79, 27.54], [0.59, 3.36, 39.32], [4.46, 4.93, 38.85], [3.42, 2.67, 38.83], [2.47, 4.85, 37.52], [4.44, 6.2, 37.35], [5.44, 4.1, 36.87], [3.43, 2.75, 35.67], [4.42, 0.63, 35.21], [3.5, 5.71, 35.05], [5.36, 4.24, 33.77], [4.42, 2.04, 33.46], [2.52, 3.52, 33.15], [3.5, 5.75, 31.88], [4.43, 3.46, 31.7], [3.43, 1.34, 31.25], [2.6, 3.68, 30.06], [4.44, 5.27, 29.55], [5.3, 2.93, 29.4], [3.38, 1.39, 28.03], [4.45, 6.49, 28.07], [3.55, 4.33, 27.6]], "relaxed_positions_A": [[1.42, 7.1, 6.76], [5.47, 5.11, 7.19], [3.04, 5.12, 7.19], [4.25, 2.58, 7.83], [4.25, 7.16, 7.7], [4.25, 5.68, 7.82], [1.42, 2.08, 7.99], [4.25, 5.28, 9.26], [1.42, 1.68, 9.42], [1.42, 0.21, 9.56], [1.42, 4.9, 9.54], [0.21, 2.25, 10.08], [2.62, 2.25, 10.08], [4.26, 0.11, 10.66], [4.26, 3.79, 11.63], [0.21, 5.93, 12.16], [2.63, 5.93, 12.16], [1.42, 1.25, 12.74], [1.42, 3.93, 12.8], [1.42, 5.41, 12.84], [4.26, 1.48, 13.03], [1.42, 5.9, 14.24], [4.26, 1.97, 14.43], [4.26, 3.44, 14.47], [4.26, 6.12, 14.53], [5.47, 1.45, 15.11], [3.05, 1.45, 15.11], [1.42, 3.6, 15.64], [1.42, 7.29, 16.59], [5.47, 5.14, 17.12], [3.05, 5.14, 17.12], [4.26, 2.44, 17.7], [4.26, 7.13, 17.76], [4.26, 5.66, 17.8], [1.42, 2.21, 17.99], [4.26, 5.17, 19.2], [1.42, 1.72, 19.39], [1.42, 0.25, 19.43], [1.42, 4.94, 19.49], [0.21, 2.24, 20.07], [2.63, 2.24, 20.07], [4.25, 0.1, 20.55], [4.25, 3.77, 21.61], [0.19, 5.97, 21.95], [2.62, 5.96, 21.95], [1.4, 1.23, 22.8], [1.39, 3.97, 22.59], [1.4, 5.46, 22.64], [4.18, 1.65, 23.42], [1.41, 5.95, 24.03], [4.31, 1.97, 24.87], [4.24, 3.44, 25.06], [4.21, 6.24, 24.71], [5.63, 1.42, 25.33], [3.23, 1.3, 25.63], [1.36, 3.61, 25.24], [3.48, 7.14, 39.32], [1.68, 1.33, 38.85], [0.64, 6.44, 38.83], [5.36, 1.25, 37.52], [1.66, 2.6, 37.35], [2.66, 0.5, 36.87], [0.65, 6.53, 35.67], [1.64, 4.41, 35.21], [0.72, 2.11, 35.05], [2.58, 0.65, 33.77], [1.64, 5.82, 33.46], [5.42, 7.3, 33.15], [0.7, 2.17, 31.87], [1.65, 7.3, 31.65], [0.67, 5.13, 31.26], [5.48, 7.45, 30.05], [1.65, 1.66, 29.56], [2.54, 6.7, 29.41], [0.7, 5.26, 28.15], [1.66, 2.94, 28.09], [0.59, 0.85, 27.54], [0.64, 3.45, 39.32], [4.52, 5.02, 38.85], [3.48, 2.76, 38.83], [2.53, 4.94, 37.52], [4.5, 6.29, 37.35], [5.5, 4.19, 36.87], [3.49, 2.84, 35.67], [4.48, 0.72, 35.21], [3.56, 5.8, 35.05], [5.41, 4.34, 33.77], [4.47, 2.13, 33.46], [2.58, 3.61, 33.15], [3.54, 5.85, 31.9], [4.49, 3.61, 31.64], [3.51, 1.43, 31.26], [2.64, 3.75, 30.06], [4.5, 5.34, 29.6], [5.37, 3.0, 29.36], [3.42, 1.48, 28.03], [4.49, 6.58, 28.1], [3.6, 4.4, 27.63]], "largest_force_eV_per_A": 0.157}, "run_times": ["structure search with the learned potential PET-MAD and D3 (98 atoms): 243 s on 16 vCPUs (AMD EPYC).", "r²SCAN+rVV10 potentials and edges of a bulk crystal in our DFT code (28 atoms): 11 s on 16 vCPUs (AMD EPYC).", "HSE06 band edges of a bulk crystal in our DFT code (28 atoms): 6 s on 60 vCPUs (AMD EPYC).", "r²SCAN+rVV10 relaxation of a slab in our DFT code (98 atoms): 3,576 s on 16 vCPUs (Intel Xeon).", "r²SCAN+rVV10 single point of a slab in our DFT code, 3 runs (42 to 98 atoms): 50 to 301 s each on 16 vCPUs (Intel Xeon).", "r²SCAN+rVV10 relaxation of a slab in our DFT code, 2 runs (42 to 56 atoms): 57 to 72 s each on 16 vCPUs (Intel Xeon)."]}